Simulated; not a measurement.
{"formula": "Cm6ZrO12", "space_group": "R-3", "property": "plasma frequency and Fermi velocity", "method": {"name": "r²SCAN", "program": "The DFT code and BoltzTraP2 26.3.1", "known_error": "In our tests on 28 metals, its plasma frequencies missed the measured ones by 13% in the median and were mostly too high, most of all in the magnets Fe and FeSn, at 1.7 and 2.6 times the measured."}, "notes": ["BoltzTraP2 interpolated the bands from 1136 irreducible k-points. The sums over the Fermi surface are at 300 K, without spin–orbit coupling. The plasma frequency is Drude's, unscreened. All electrons are taken to have one mean free path λ, which isn't calculated. Correlations that make electrons heavier are left out.", "In reality an actinide's 5f bands are much changed by spin–orbit coupling and by correlation, which are left out, so these figures are only a rough guide wherever those bands reach the Fermi level.", "These are the figures of the magnetic order that is given, and can change much with that order.", "The remaining notes are on the crystal's structure and ground state.", "Nearly all the compounds of Cm from which the hull is built are copies of like elements' compounds, so a missing competing phase is likelier than usual.", "A partly filled 5f shell has several states in r²SCAN, and a calculation can end in one that is up to 0.1 eV per atom above the lowest, with another gap and another ranking of the magnetic orders.", "The ground state's moments on curium are the spins alone, without the orbital moments that spin–orbit coupling brings. The real moments on curium, and their order, may be quite different, or they may vanish.", "r²SCAN can choose the wrong magnetic order in a metal."], "caution": "The crystal's structure or ground state is in some doubt; see the notes after the results.", "values": {"plasma_frequency_eV": 0.64, "rms_fermi_velocity_1e5_m_per_s": 0.86, "resistivity_times_mean_free_path_1e-16_ohm_m2": 110, "lowest_plasma_frequency_eV": 0.59, "highest_plasma_frequency_eV": 0.67, "resistivity_times_mean_free_path_along_best_axis_1e-16_ohm_m2": 105, "resistivity_times_mean_free_path_along_worst_axis_1e-16_ohm_m2": 124, "spin_polarisation_of_current_percent": 100}, "structure": {"cell": {"a": 10.056, "c": 9.571}, "sites": [["Cm", "18f", 0.0495, 0.2595, 0.6543], ["Zr", "3a", 0, 0, 0], ["O", "18f", 0.0355, 0.2224, 0.3996], ["O", "18f", 0.0392, 0.2001, 0.8918]], "relaxed_in": "r²SCAN", "starting_structure": "a guess, made by putting other elements into another crystal's structure, with its cell estimated from like compounds, by learned potentials and a fit to DFT's volumes"}, "ground_state": {"method": "r²SCAN", "program": "dft", "energy_above_hull_meV_per_atom": 0, "magnetic_order": "ferromagnetic"}, "notes_on_the_results": {"notes": ["The plasma frequency is 0.67 eV in the ab plane and 0.59 along c, with a root mean square of 0.64.", "The resistivity times λ is 105 × 10⁻¹⁶ Ω m² in the ab plane and 124 along c, with a harmonic mean of 110.", "The mean plasma frequency is 0.64 eV for the majority spin and 0.00 eV for the minority spin, which add in squares. In these sums the two spins have 0.31 and 0.00 states per eV and atom. With one relaxation time, the current's spin polarisation is 100%, in favour of the majority spin.", "The remaining notes are on the crystal's structure and ground state.", "r²SCAN puts the filled 5f levels of curium too high and the empty ones too low, which can close a gap, and then makes its magnetic order unreliable. Such salts are usually insulators, so the real crystal may well have a gap.", "Spin–orbit coupling takes the ground state's density of states at the Fermi level from 0.35 to 0.47 per eV per atom."]}, "run_times": {"this_property": ["r²SCAN single point with band energies, 15 runs (19 atoms, 8×8×8 k-mesh, spin-polarised): from 57 s (bands at 50 k-points) to 3.5 min (bands at 227 k-points) on 16 vCPUs, summing to 24 min.", "BoltzTraP2, band interpolation and Boltzmann transport, 4 runs (19 atoms, 8 bands): from 4 s (50 irreducible k-points) to 8 s (1,136 irreducible k-points) on 4 vCPUs (Intel Xeon), summing to 21 s.", "Together these used 6.5 vCPU-hours."]}}